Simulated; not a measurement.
{"formula": "NiGeS3", "space_group": "C2/m", "property": "orbital make-up of the electronic states", "method": {"name": "r²SCAN+rVV10, with Löwdin's projections of the states", "program": "our DFT code", "known_error": "In our tests on 61 crystals, our DFT code and VASP agreed within 0.05 eV on a centre and 1 point on a share nine times in ten, but another choice of orbitals often changes a share by 10 to 60% of itself, and typically moves a centre by 0.1 eV, or by 0.3 for an early metal's d and 0.7 for a metal's p."}, "notes": ["Our DFT code projects the states on free atoms' orbitals, made orthogonal by Löwdin's method, and our own script averages over energy, so counts and shares are approximate.", "A shell's centre is the mean energy of the middle 80% of its filled states, over all its element's atoms, and its marks are the means around their 10% and 90% points. Its count includes its share of the bonds, so a formally empty shell has one too.", "Energies are from the valence-band top, and states are counted down to −12 eV, or −17 for Ge 4s, Ge 4p and S 3p. A shell may have gaps between its marks, so its centre is a mean and needn't be a level. Weight in a distant band can pull a mark far out, and the centre too.", "The shares of the highest filled and the lowest empty state are means over any states that are degenerate with them. Those within 0.3 eV can differ, since a flatter band nearby can outweigh that state.", "The rest of the states lies in shells that aren't named, such as most elements' outer s, or in no orbital, as between the atoms. Most metals' empty p shells aren't projected on, so their neighbours' counts and shares take in part of that weight."], "caution": "The crystal's structure or ground state is in some doubt; see the notes after the results.", "values": {"filled_shells": {"Ni 3d": {"electrons_per_atom": 8.7, "centre_eV": -1.38, "lower_mark_eV": -3.9, "upper_mark_eV": -0.3}, "Ge 4s": {"electrons_per_atom": 1.2, "centre_eV": -10.61, "lower_mark_eV": -15.3, "upper_mark_eV": -5.9}, "Ge 4p": {"electrons_per_atom": 2.2, "centre_eV": null, "lower_mark_eV": null, "upper_mark_eV": -2.7}, "S 3p": {"electrons_per_atom": 4.5, "centre_eV": -3.52, "lower_mark_eV": -6.6, "upper_mark_eV": -1.2}}, "shares_within_0.3_eV_of_the_valence_band_top_percent": {"Ni 3d": 78, "S 3p": 16, "Ge 4p": 1, "the rest": 5}, "shares_within_0.3_eV_of_the_conduction_band_bottom_percent": {"S 3p": 44, "Ni 3d": 44, "Ge 4p": 4, "the rest": 7}, "shares_of_the_highest_filled_state_percent": {"Ni 3d": 66, "S 3p": 31, "the rest": 3}, "shares_of_the_lowest_empty_state_percent": {"Ni 3d": 47, "S 3p": 38, "Ge 4p": 6, "the rest": 9}}, "structure": {"cell": {"a": 14.129, "b": 3.339, "c": 8.877, "beta": 105.19}, "sites": [["Ni", "4i", 0.1152, 0, 0.4666], ["Ge", "4i", 0.4143, 0, 0.2013], ["S", "4i", 0.1293, 0, 0.9648], ["S", "4i", 0.3234, 0, 0.3742], ["S", "4i", 0.4225, 0, 0.6997]], "relaxed_in": "r²SCAN+rVV10", "starting_structure": "a guess, made by putting other elements into another crystal's structure, and relaxing or resizing it with learned potentials"}, "ground_state": {"method": "r²SCAN+rVV10", "program": "our DFT code", "energy_above_hull_meV_per_atom": 32, "magnetic_order": "none"}, "notes_on_the_results": {"notes": ["Part of Ge 4p lies far down, among the s bands, which pull its lower mark down to −13.9 eV, and can pull its centre too, which comes out at −6.93 eV, so neither is given as a value.", "The remaining notes are on the crystal's structure and ground state.", "At its size, the gap in r²SCAN+rVV10 is typically 20 to 40% too narrow, by our tests, and can be under half the real one."]}, "run_times": {"this_property": ["Our DFT code, r²SCAN+rVV10 single point with density of states (10 atoms, 192 k-points, 2,023-point k-mesh for the density of states): 29 s on 16 vCPUs (AMD EPYC)."]}}